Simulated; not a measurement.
{"property": "how strain changes a point defect's energies", "host": "β-Si3N4", "formula": "Si3N4", "defect": "an interstitial Si", "symbol": "Si_i", "method": "Plane-wave PAW DFT, in a supercell of 168 sites with one k-point away from Γ, Gaussian smearing of 0.01 eV and no symmetry, at 0 K and without vibrations, dispersion or spin–orbit coupling. Each charge starts from its own lowest site, structure and spin, which a search of many sites, rebonded shapes and random moves had found in r²SCAN and HSE06, without strain. HSE06 relaxed the atoms to 0.005 eV/Å without strain, and to 0.01 at each strain of the series. DD-r²SCAN and r²SCAN each moved the atoms again, without strain. Each method has its own lattice and elastic constants, and its cutoff's middle is 510 eV in HSE06, 570 eV in DD-r²SCAN and 570 eV in r²SCAN. DD-r²SCAN is a dielectric-dependent global hybrid on r²SCAN, whose 24.8% of exact exchange is the inverse of r²SCAN's optical permittivity. Each relaxed cell was searched for lower electronic states, with an open shell's net spin held. A strained one starts from the unstrained structure and magnetic order, so another form may come lower under strain. Dipoles come from the stress less the perfect supercell's, averaged over the defect's own symmetry. Charged formation energies have Kumagai and Oba's correction, with r²SCAN's static permittivity and its slope in the strain. Their dipoles take the band edge's own slope, in place of the program's estimated offset.", "known_error": "Against measurements, and as a share of their mean size, HSE06 missed the volumes of 12 dopants in Si, Ge, GaAs and diamond by 20% on average, the pressure shifts of 16 levels in Si, Ge, GaAs and InP by 19%, and the traceless dipoles of 6 defects in Si and diamond by 26%, with every clear sign right. Most of those levels' shifts are largely the band's own. No other host was checked, and so no oxide or nitride.", "definitions": "Strain and stress are positive in tension. The conventional cell's a lies along x and its b in the plane of x and y, and tensors are listed as xx, yy, zz, yz, xz and xy. The elastic dipole is minus the formation energy's slope in the strain, with the atoms' chemical potentials fixed. The relaxation volume is that energy's slope in the pressure, where 1 Å³ is 6.24 meV/GPa. It's the crystal's change of volume at a fixed number of sites. An atom's listed neighbours are only its nearest, and may leave out bonds that are over about a tenth longer. A charged defect's values depend on where its electrons go, and have the Fermi level tied to the valence band's top unless they name the conduction band. Where a strain splits either edge, dipoles and slopes take its mean, while the series takes the highest valence state and the lowest conduction one. Under biaxial strain the crystal is a film on the named plane with a free face, and under uniaxial stress a bar along the named direction with free sides, both by linear elasticity. Slopes are for the printed orientation under each equivalent plane or direction. The series takes at each sign the one that lowers the energy most, as if the defect could turn. Each charge is oriented and turned by itself, so the difference of two charges' printed slopes needn't be a level's. The values hold only for the printed form and its copies under the host's symmetry. Any form on an unlike site or along an unlike bond wasn't strained, though it can lie close in energy and have slopes of the other sign.", "notes": ["At the charge 0: Another spin lay close in the search, so the spin is uncertain.", "By the search it can also take the charge -4, -3, -2, -1 and +3, at which it wasn't strained.", "All the methods share a supercell and k-point that needn't have the host's symmetry. Where an unpaired electron has nearly equal orbitals to choose from, that can pick one or turn the dipole."], "host_crystal": {"space_group": "P6_3/m", "a_b_c_Å": {"HSE06": [7.598, 7.598, 2.903], "DD-r²SCAN": [7.566, 7.566, 2.892], "r²SCAN": [7.605, 7.605, 2.906]}, "volume_per_atom_Å3": {"HSE06": 10.36, "DD-r²SCAN": 10.24, "r²SCAN": 10.4}, "bulk_modulus_GPa": {"HSE06": 257, "DD-r²SCAN": 269, "r²SCAN": 254}, "elastic_constants_in_HSE06_GPa": {"C11": 439, "C12": 199, "C13": 116, "C33": 571, "C44": 109, "C66": 120}, "band_gap_eV": {"HSE06": 5.78, "DD-r²SCAN": 7.01, "r²SCAN": 4.99}, "gap_under_pressure_meV_per_GPa": {"HSE06": 13.8, "DD-r²SCAN": 14.1, "r²SCAN": 14.4}, "dipole_to_add_per_unit_charge_for_the_conduction_band_in_HSE06_eV": [-4.3, -4.3, 21.1, 0.0, 0.0, 0.0]}, "states": [{"charge": 2, "net_spin_μB": 0, "structure_in_HSE06": {"point_group_within_0.1_Å": "1", "in_words": "One Si lies between the sites, with 2 N at 2.04 to 2.08 Å.", "nearest_atoms_Å": ["Si 0.00 0.00 0.00", "N -0.98 1.68 0.60", "N 1.24 1.49 -0.76"]}, "Bader_charges_and_volumes_in_HSE06": "Si +1.39 e and 13.8 Å³; the perfect host's N -2.39 e and 15.7 Å³; the perfect host's Si +3.19 e and 3.2 Å³", "elastic_dipole_eV": {"HSE06": [9.2, 10.9, -0.8, -0.3, 0.5, -0.5], "DD-r²SCAN": [10.0, 12.1, -1.0, -0.3, 0.6, -0.3], "r²SCAN": [9.7, 11.3, -0.2, -0.3, 0.5, -0.3]}, "relaxation_volume_Å3": {"HSE06": 4.2, "DD-r²SCAN": 4.4, "r²SCAN": 4.5}, "relaxation_volume_with_the_Fermi_level_at_the_conduction_band_Å3": {"HSE06": 8.6, "DD-r²SCAN": 8.9, "r²SCAN": 9.2}, "slopes_of_the_formation_energy": {"meV_per_%_of_biaxial_strain": {"(0 0 1)": {"HSE06": -204, "DD-r²SCAN": -225, "r²SCAN": -211}}, "meV_per_%_of_strain_under_uniaxial_stress": {"[1 0 0]": {"HSE06": -46, "DD-r²SCAN": -50, "r²SCAN": -49}, "[1 1 0]": {"HSE06": -59, "DD-r²SCAN": -68, "r²SCAN": -63}, "[0 1 0]": {"HSE06": -71, "DD-r²SCAN": -76, "r²SCAN": -70}}}}, {"charge": 1, "net_spin_μB": 1, "structure_in_HSE06": {"point_group_within_0.04_Å": "-3", "in_words": "One Si lies between the sites, with 6 N at 2.51 to 2.52 Å and 6 Si at 2.84 to 2.85 Å. The largest moments, in μB, are 0.57 on Si.", "nearest_atoms_Å": ["Si 0.00 0.00 0.00", "N -1.37 -1.99 -0.70", "N 1.04 -2.17 0.70", "N 2.41 -0.18 -0.70", "N -2.41 0.20 0.70", "N -1.04 2.19 -0.70", "N 1.37 2.00 0.70", "Si -2.25 -1.56 0.75", "Si 0.23 -2.73 -0.74", "Si -2.48 1.17 -0.74", "Si 2.49 -1.16 0.74", "Si 2.25 1.57 -0.74", "Si -0.23 2.74 0.74"]}, "Bader_charges_and_volumes_in_HSE06": "Si +0.63 e and 17.5 Å³", "elastic_dipole_eV": {"HSE06": [9.8, 9.8, 0.0, 0.0, 0.0, 0.0], "DD-r²SCAN": [10.9, 10.9, -0.4, 0.0, 0.0, 0.0], "r²SCAN": [10.4, 10.4, 0.3, 0.0, 0.0, 0.0]}, "relaxation_volume_Å3": {"HSE06": 4.2, "DD-r²SCAN": 4.4, "r²SCAN": 4.6}, "relaxation_volume_with_the_Fermi_level_at_the_conduction_band_Å3": {"HSE06": 6.4, "DD-r²SCAN": 6.7, "r²SCAN": 6.9}, "slopes_of_the_formation_energy": {"meV_per_%_of_biaxial_strain": {"(0 0 1)": {"HSE06": -197, "DD-r²SCAN": -219, "r²SCAN": -207}}, "meV_per_%_of_strain_under_uniaxial_stress": {"[1 0 0], [1 1 0], [0 1 0]": {"HSE06": -57, "DD-r²SCAN": -63, "r²SCAN": -60}}}}, {"charge": 0, "net_spin_μB": 0, "structure_in_HSE06": {"point_group_within_0.1_Å": "1", "in_words": "One Si lies between the sites, with 2 N at 2.10 to 2.14 Å and 1 Si at 2.34 Å.", "nearest_atoms_Å": ["Si 0.00 0.00 0.00", "N -0.91 -1.80 -0.60", "N -1.95 0.26 0.84", "Si -1.87 1.21 -0.72"]}, "Bader_charges_and_volumes_in_HSE06": "Si +0.23 e and 18.7 Å³", "elastic_dipole_eV": {"HSE06": [1.6, 15.4, 7.7, -2.1, 1.0, 4.1], "DD-r²SCAN": [2.3, 16.7, 7.6, -2.3, 1.0, 4.1], "r²SCAN": [2.3, 16.2, 8.2, -2.2, 0.9, 4.0]}, "relaxation_volume_Å3": {"HSE06": 5.2, "DD-r²SCAN": 5.3, "r²SCAN": 5.6}, "slopes_of_the_formation_energy": {"meV_per_%_of_biaxial_strain": {"(0 0 1)": {"HSE06": -139, "DD-r²SCAN": -159, "r²SCAN": -153}}, "meV_per_%_of_strain_under_uniaxial_stress": {"[1 0 0]": {"HSE06": 58, "DD-r²SCAN": 57, "r²SCAN": 55}, "[1 1 0]": {"HSE06": -139, "DD-r²SCAN": -147, "r²SCAN": -143}, "[0 1 0]": {"HSE06": -39, "DD-r²SCAN": -47, "r²SCAN": -45}}}}], "levels": [{"transition": "(+2/+1)", "above_the_valence_band_eV": {"HSE06": 2.19, "DD-r²SCAN": 2.7, "r²SCAN": 1.56}, "growth_of_its_distance_from_the_valence_band_meV_per_GPa": {"HSE06": 0, "DD-r²SCAN": 0, "r²SCAN": 0}, "growth_of_its_distance_from_the_conduction_band_meV_per_GPa": {"HSE06": 13, "DD-r²SCAN": 14, "r²SCAN": 14}}, {"transition": "(+1/0)", "above_the_valence_band_eV": {"HSE06": 3.59, "DD-r²SCAN": 4.2, "r²SCAN": 2.97}, "growth_of_its_distance_from_the_valence_band_meV_per_GPa": {"HSE06": 6, "DD-r²SCAN": 6, "r²SCAN": 7}, "growth_of_its_distance_from_the_conduction_band_meV_per_GPa": {"HSE06": 8, "DD-r²SCAN": 8, "r²SCAN": 8}}], "agreement_of_the_methods": "Each of the defect's volumes and slopes has 3 methods. Of the 18 that aren't close to zero, they agree on every sign, and their range is a median 8% of the largest size. They agree on the order of the charges' volumes.", "series_in_HSE06": {"hydrostatic_pressure": {"volume_change_%": [-1.5, 0.0, 1.5], "pressure_GPa": [3.96, 0.0, -3.74], "band_gap_eV": [5.837, 5.784, 5.731], "charge_+2": {"change_in_formation_energy_meV": [100, 0, -99], "the_same_at_the_conduction_band_meV": [207, 0, -205], "mean_distance_from_Si_to_its_2_nearest_N_Å": [2.062, 2.06, 2.057]}, "charge_+1": {"change_in_formation_energy_meV": [103, 0, -100], "the_same_at_the_conduction_band_meV": [156, 0, -153], "mean_distance_from_Si_to_its_6_nearest_N_Å": [2.507, 2.517, 2.528]}, "charge_0": {"change_in_formation_energy_meV": [123, 0, -125], "mean_distance_from_Si_to_its_2_nearest_N_Å": [2.124, 2.122, 2.122]}, "(+2/+1)_above_the_valence_band_eV": [2.196, 2.193, 2.192], "(+1/0)_above_the_valence_band_eV": [3.614, 3.594, 3.569]}, "biaxial_strain_on_(0 0 1)": {"strain_%": [-2.0, -1.0, 0.0, 1.0, 2.0], "stress_GPa": [-12.24, -6.02, 0.0, 5.8, 11.34], "volume_change_per_unit_strain": 1.59, "band_gap_eV": [5.433, 5.61, 5.784, 5.918, 5.763], "rise_of_the_valence_top_beyond_its_mean_slope_meV": [2, 1, 0, 1, 4], "charge_+2": {"change_in_formation_energy_meV": [417, 207, 0, -198, -385], "the_same_at_the_conduction_band_meV": [-284, -141, 0, 70, -426], "mean_distance_from_Si_to_its_2_nearest_N_Å": [2.111, 2.065, 2.06, 2.053, 2.046]}, "charge_+1": {"change_in_formation_energy_meV": [421, 204, 0, -190, -364], "the_same_at_the_conduction_band_meV": [70, 30, 0, -56, -385], "mean_distance_from_Si_to_its_6_nearest_N_Å": [2.481, 2.499, 2.517, 2.536, 2.555]}, "charge_0": {"change_in_formation_energy_meV": [287, 142, 0, -137, -270], "mean_distance_from_Si_to_its_2_nearest_N_Å": [2.102, 2.113, 2.122, 2.133, 2.141]}, "(+2/+1)_above_the_valence_band_eV": [2.197, 2.19, 2.193, 2.201, 2.213], "(+1/0)_above_the_valence_band_eV": [3.46, 3.532, 3.594, 3.647, 3.689]}, "uniaxial_stress_along_[1 0 0]_unless_another_is_named": {"strain_%": [-1.0, 0.0, 1.0], "stress_GPa": [-3.38, 0.0, 3.43], "volume_change_per_unit_strain": 0.46, "band_gap_eV": [5.732, 5.784, 5.831], "charge_+2": {"direction": ["[1 0 0]", null, "[0 1 0]"], "change_in_formation_energy_meV": [55, 0, -69], "the_same_at_the_conduction_band_meV": [-48, 0, 25], "mean_distance_from_Si_to_its_2_nearest_N_Å": [2.056, 2.06, 2.078]}, "charge_+1": {"change_in_formation_energy_meV": [59, 0, -54], "the_same_at_the_conduction_band_meV": [7, 0, -7], "mean_distance_from_Si_to_its_6_nearest_N_Å": [2.512, 2.517, 2.523]}, "charge_0": {"direction": ["[1 0 0]", null, "[1 1 0]"], "change_in_formation_energy_meV": [-62, 0, -137], "mean_distance_from_Si_to_its_2_nearest_N_Å": [2.127, 2.122, 2.124]}, "(+2/+1)_above_the_valence_band_eV": [2.196, 2.193, 2.208], "(+1/0)_above_the_valence_band_eV": [3.473, 3.594, 3.511]}}, "run_times": ["HSE06 relaxation and search for lower states of the perfect supercell, in the DFT code (168 atoms): 25 s on one H200.", "HSE06 relaxation and search for lower states, in the DFT code, 3 runs (169 atoms): 21 to 23 s each on one H200.", "HSE06 relaxations and searches for lower states under strain of the perfect supercell, in the DFT code, 4 runs (168 atoms): 36 to 72 s each on one H200.", "HSE06 relaxations and searches for lower states under strain, in the DFT code, 3 runs (169 atoms): 112 to 150 s each on one H200.", "HSE06 relaxations and searches for lower states under strain of the perfect supercell, in the DFT code (168 atoms): 38 s on one H100.", "DD-r²SCAN relaxation and search for lower states of the perfect supercell, in the DFT code (168 atoms): 33 s on one H100.", "DD-r²SCAN relaxation and search for lower states, in the DFT code, 3 runs (169 atoms): 30 to 35 s each on one H200.", "r²SCAN relaxation and search for lower states of the perfect supercell, in the DFT code (168 atoms): 95 s on 8 vCPUs (AMD EPYC).", "r²SCAN relaxation and search for lower states, in the DFT code, 3 runs (169 atoms): 141 to 441 s each on 8 vCPUs (AMD EPYC, Intel Xeon)."]}